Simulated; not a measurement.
{"what": "One Cl atom of 5 eV hits bare Si(100), with buckled dimers (p(2×2)), along the normal, as an ion from a plasma would", "aimed_at": "point 1 of an evenly scattered sequence", "series": "Other records change one of the energy, the projectile, the angle, the aim and the surface.", "method": "Born–Oppenheimer dynamics on r²SCAN forces from plane-wave PAW DFT in VASP, at a cutoff of 400 eV, with the PAW files Si_GW, H_GW and Cl_h, the Γ point, Gaussian smearing of 0.08 eV and no dipole correction. Our script moved the atoms by velocity Verlet, with a varying time step. The slab was relaxed in r²SCAN, to forces of 0.04 eV/Å, and starts at rest, with no thermal or zero-point motion. The Cl arrives as a neutral atom with 5 eV far from the surface, and stands for an ion that has been neutralised on its way in. It starts spin-polarised, and the total spin is free to change. The atoms at the slab's back are on weak springs, with friction and a mass of at least 16 daltons, so that they take up the shock as a deep solid would. Atoms over 6.1 Å to the side of the first contact have a weaker friction, which takes up what would have spread sideways, unless the projectile has touched them or they're off their sites. Spin-polarised states are tried as atoms come loose. They're also tried every 70 steps while a bond is broken. If a trial's state is lower, and the atom or group that gains the moment is loose, that gets the difference back as motion, having been pulled back by too high a state. Otherwise the difference is lost. Whatever comes clear of the slab is taken out of the cell, and its energy is corrected for the rest of its way by calculating it and the slab apart. The run ends 60 fs after the last atom had 1 eV or was on its way out, or at a limit of time or steps. It goes on for up to 510 fs after the hardest collision while a halogen, or a projectile heavier than He, is driven in and most of the energy is potential, since it may then rebound. If a bond has changed, an atom other than H is over 2 Å from its place, or the slab has gained or lost an atom, it's then relaxed with its back held, which is a sudden quench.", "surface": "The slab was cut from the bulk crystal, with 7 atomic layers and an H-capped back. The lowest 2 layers and their H are held. The p(2×2) buckling stands in for the real face's closely related c(4×2). For this impact it was repeated sideways, to 2 times the area and thickened by 2.7 Å of its crystal. The cell is Si₁₄₄H₃₂, over 236 Å², and 11.9 Å thick. Here only 64 atoms count as its back, and the rest are free.", "known_errors": "This is one trajectory, and no yield or mean. The first collision changes smoothly with the aim and the energy, but what leaves and what damage stays can change wholly with a shift of a few tenths of an Å, as a real surface's vibrations would bring. The surface is undamaged, where one under a plasma is soon disordered. The electrons stay in their ground state, so an ion's neutralisation energy and any heating of the electrons are left out. Along the part of its path that lies no more than 1 Å outside the slab, Lindhard and Scharff's formula puts the projectile's loss to them at 0.4 eV (7% of its energy), which is only a rough guide for so slow an atom. The usual cells' sizes and frictions were tested with the learned potential NEP89 and a ZBL repulsion, on 780 impacts of Ar at 25 to 75 eV on 13 surfaces, against cells of about 800 to 1,500 atoms, which for the amorphous ones were wider but no deeper. The projectile's fate was the same in 97%, and the energy that it kept differed by a mean 0.4% of the impact's. Where either cell lost an atom off its top, both lost as many in about 70%. The counts of broken bonds differed by 28% of their mean. This sort of impact hasn't been checked against measurements.", "depths": "Depths count down from the host's top, which is the highest atom of its own elements in the slab at rest, outside any loose molecule, and are negative above that. Bonds are judged by distance.", "first_atoms_near_the_line_of_flight_in_r²SCAN": [{"atom": "Si", "depth_Å": 0.0, "off_the_line_by_Å": 1.79, "bonded_to": "3 Si", "its_shortest_bond_Å": 2.32}, {"atom": "Si", "depth_Å": 1.43, "off_the_line_by_Å": 0.84, "bonded_to": "4 Si", "its_shortest_bond_Å": 2.33}, {"atom": "Si", "depth_Å": 2.67, "off_the_line_by_Å": 1.49, "bonded_to": "4 Si", "its_shortest_bond_Å": 2.38}, {"atom": "Si", "depth_Å": 4.08, "off_the_line_by_Å": 1.92, "bonded_to": "4 Si", "its_shortest_bond_Å": 2.37}], "outcome_in_r²SCAN": "The Cl stays, and once relaxed lies 1.6 Å above the host's top, bonded to 1 Si (2.08 Å). Nothing leaves within 257 fs. Once relaxed, the slab's remaining atoms are within 0.9 Å of their places, and no bond between them is broken or new.", "the_trajectory_in_r²SCAN": {"fs": 257, "steps": 105, "the_projectile's_greatest_depth_Å": 0.56, "its_closest_approaches_Å": {"Si": 1.76}, "greatest_kinetic_energy_of_one_of_the_slab's_atoms_eV": {"Si": {"in_the_trajectory": 2.95, "from_a_head-on_collision_of_two_free_atoms": 4.93}}, "where_the_energy_is_at_the_end_eV": {"the_motion_of_all_that_left": 0.0, "the_motion_of_all_that_stayed": 4.45, "potential_energy": -0.21, "taken_up_by_friction": 0.71, "lost_by_the_total's_error": 0.05}, "some_steps": {"columns": ["fs", "the projectile's depth, Å", "its kinetic energy, eV", "its nearest atom, Å", "the slab's kinetic energy, eV", "the potential energy, eV"], "rows": [[1.3, -3.33, 5.77, "Si 3.78", 0.0, -0.77], [12.4, -2.7, 6.26, "Si 3.22", 0.01, -1.28], [22.9, -2.06, 7.07, "Si 2.68", 0.05, -2.11], [32.8, -1.43, 7.65, "Si 2.14", 0.13, -2.77], [43.2, -0.82, 4.68, "Si 1.76", 0.75, -0.4], [45.0, -0.73, 4.02, "Si 1.76", 1.25, -0.25], [59.3, -0.24, 2.36, "Si 2.22", 3.53, -0.9], [80.6, 0.22, 1.45, "Si 2.30", 3.82, -0.29], [109.8, 0.54, 0.4, "Si 2.48", 2.18, 2.4], [151.8, 0.36, 0.34, "Si 2.42", 1.48, 3.06], [193.8, -0.11, 0.43, "Si 2.48", 3.07, 1.17], [235.8, -0.51, 0.39, "Si 2.33", 3.84, 0.14]]}}, "the_hardest_collision": {"about": "The step with the greatest force on the projectile, before anything had left. Its potential energy counts from the slab at rest and the projectile far away, and is a single point in each method on r²SCAN's structures. ", "fs": 45.0, "depth_Å": -0.73, "nearest_atom": "Si", "distance_Å": 1.76, "r²SCAN_force_eV_per_Å": 13.0, "the_projectile's_kinetic_energy_eV": 4.02, "potential_energy_eV": {"r²SCAN": -0.26, "r²SCAN+rVV10": -0.39, "PBEsol": -0.69, "RPBE": 0.18}, "the_methods'_spread": "0.87 eV, which is 17% of the impact's energy"}, "afterwards": {"about": "The slab was relaxed in r²SCAN to forces of 0.04 eV/Å, which can leave a few tenths of an eV of strain. The lasting energy is that of this slab over the untouched slab's and the free projectile's. The other methods' are single points on r²SCAN's structures. One k-point couples the damage to its periodic images, so each method's value includes +0.29 eV, by which a shifted 2×2 mesh changes r²SCAN's on the same structures.", "lasting_energy_eV (negative is downhill)": {"r²SCAN": -3.62, "r²SCAN+rVV10": -3.73, "PBEsol": -3.45, "RPBE": -2.78}, "methods_on_its_sign": "they agree", "net_moment_before_and_after_μB": [0.0, 1.0], "the_projectile's_place": "1.34 -3.20 1.64"}, "starting_structure": {"about": "36 atoms at and beneath the first contact, relaxed in r²SCAN. All places are in Cartesian Å, with x and y from the aim, and z from the host's top. The line of flight crosses x = y = 0 at z = 1.99.", "cell": [[10.872, 10.872, 0.0], [-10.872, 10.872, 0.0], [0.0, 0.0, 25.9]], "r²SCAN_gap_on_these_k-points_eV": 0.43, "atoms": ["Si -1.78 -0.08 0.00", "Si 3.65 5.36 0.00", "Si -0.88 4.45 -0.01", "Si 4.55 -0.98 -0.01", "Si -6.32 -0.98 -0.01", "Si -0.88 -6.42 -0.01", "Si -4.76 -2.54 -0.70", "Si 0.69 2.89 -0.71", "Si 2.09 -3.95 -0.71", "Si -3.34 1.48 -0.71", "Si -0.12 0.83 -1.43", "Si -2.70 -1.73 -1.43", "Si 2.74 3.70 -1.44", "Si 2.91 -1.90 -1.45", "Si -2.53 3.54 -1.45", "Si 0.04 -4.76 -1.45", "Si -5.40 0.67 -1.45", "Si 5.47 0.67 -1.45", "Si 0.04 6.11 -1.45", "Si -1.33 -3.25 -2.67", "Si 1.39 -0.53 -2.67", "Si 4.11 2.19 -2.68", "Si -1.32 2.18 -2.98", "Si -4.04 -0.53 -2.98", "Si 1.39 4.90 -2.98", "Si 4.11 -3.25 -2.98", "Si 0.05 -1.92 -4.08", "Si 2.73 0.85 -4.08", "Si -2.71 -4.59 -4.08", "Si -2.66 0.81 -4.31", "Si 0.01 3.57 -4.31", "Si -1.27 -0.59 -5.55", "Si 1.41 2.17 -5.55", "Si 1.37 -3.23 -5.55", "Si 4.05 -0.48 -5.55", "Si 0.05 0.81 -6.90"]}, "run_times": ["r²SCAN relaxation in VASP (176 atoms): 1,310 s on 32 vCPUs (Intel Xeon).", "single points of a free atom or molecule in VASP, in several spin states (r²SCAN) (1 atoms): 28 s on 16 vCPUs (AMD EPYC).", "a leg of a r²SCAN trajectory in VASP, 3 runs (177 atoms): 6,488 to 7,392 s each on 32 vCPUs (AMD EPYC).", "r²SCAN relaxation in VASP, after an impact (177 atoms): 6,807 s on 32 vCPUs (AMD EPYC).", "single points in VASP (r²SCAN, r²SCAN+rVV10, PBEsol, RPBE), 3 runs (176 to 177 atoms): 286 to 725 s each on 32 vCPUs (AMD EPYC).", "single points of a free atom or molecule in VASP, in several spin states (r²SCAN, r²SCAN+rVV10, PBEsol, RPBE) (1 atoms): 68 s on 16 vCPUs (AMD EPYC).", "single point in VASP (r²SCAN), 2 runs (176 to 177 atoms): 540 to 1,239 s each on 32 vCPUs (Intel Xeon).", "r²SCAN single point in VASP, with Bader's charges by critic2 (176 atoms): 283 s on 32 vCPUs (AMD EPYC)."]}